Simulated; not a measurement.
{"series": "Local modes of C_O in monoclinic HfO₂, by charge", "what_changes": "the charge", "about": "These values are gathered from the members' own records, and the series may have further members that aren't given here. A pair of members is compared in the methods that have both. The methods disagree on it if two put it in opposite orders, each by more than any stated margin, and it's otherwise too close to tell if one is within that margin. Signs are counted likewise. A percentage is null where the mean size is within the margin. Agreement between methods doesn't show that they're right.", "quantities": [{"quantity": "the harmonic wavenumber of the highest local vibrational mode of the defect's light atoms and their neighbours, in cm⁻¹", "methods_and_checks": ["Plane-wave PAW DFT in VASP, by finite displacements, in cells of 64 to 224 sites. Each method relaxes the defect itself, on one fixed lattice. A mode counts as local only outside the host's phonon bands, so a defect with none may still vibrate faster than one whose mode lies in a gap between them. Another method's value is for the mode that is highest in r²SCAN, though it may not be that method's own highest. It's r²SCAN's value times their ratio, which may be from a smaller cell or fewer k-points. A small v is a vacancy. For modes of heavier atoms, r²SCAN passed a check against 45 measured lines in semiconductors, with none in an oxide. It found no mode for one. Its harmonic values of the rest were 2.0% off on average and 9% at worst, and its changes between defects in one host were 8% off, with the right sign in 269 of the 270 that were over 3%. HSE06 was about 2% off, and PBEsol and RPBE 3 to 4% too low."], "members": [{"member": "-2", "note": "In r²SCAN it lies 5% above the host's phonon bands, but so near them that the longest longitudinal optical waves, which the cell lacks, may reach it. The light atom with the largest share is C (78%), which is nearest to Hf at 2.09 Å and Hf at 2.11 Å.", "r²SCAN": 864.0, "HSE06": 863.0, "PBEsol": 841.0, "RPBE": 863.0}, {"member": "+3", "note": "In r²SCAN it lies 26% above the host's phonon bands. The light atom with the largest share is C (61%), which is nearest to O at 1.39 Å and O at 1.41 Å.", "r²SCAN": 1031.0, "HSE06": 1083.0, "PBEsol": 1026.0, "RPBE": 1012.0}, {"member": "+4", "note": "In r²SCAN it lies 60% above the host's phonon bands. The light atom with the largest share is C (61%), which is nearest to O at 1.30 Å and O at 1.33 Å.", "r²SCAN": 1311.0, "HSE06": 1371.0, "PBEsol": 1291.0, "RPBE": 1285.0}], "agreement": {"margin": 10.0, "all methods": {"on_each_member's_sign": {"agree": 3, "disagree": 0}, "on_each_pair's_order": {"agree": 3, "disagree": 0}}, "HSE06 against r²SCAN": {"on_each_member's_sign": {"agree": 3, "disagree": 0}, "on_each_pair's_order": {"agree": 3, "disagree": 0}, "mean_difference": 37.0, "mean_absolute_difference_as_percent_of_the_mean_size": 3.5, "mean_absolute_difference_in_changes_between_members_as_percent_of_their_mean_size": 13.6}, "PBEsol against r²SCAN": {"on_each_member's_sign": {"agree": 3, "disagree": 0}, "on_each_pair's_order": {"agree": 3, "disagree": 0}, "mean_difference": -16.0, "mean_absolute_difference_as_percent_of_the_mean_size": 1.5, "mean_absolute_difference_in_changes_between_members_as_percent_of_their_mean_size": 4.0}, "RPBE against r²SCAN": {"on_each_member's_sign": {"agree": 3, "disagree": 0}, "on_each_pair's_order": {"agree": 3, "disagree": 0}, "mean_difference": -15.3, "mean_absolute_difference_as_percent_of_the_mean_size": 1.4, "mean_absolute_difference_in_changes_between_members_as_percent_of_their_mean_size": 5.6}}}]}